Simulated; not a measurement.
{"formula": "FrEuPS4", "space_group": "P2_1/m", "property": "orbital make-up of the electronic states", "method": {"name": "r²SCAN+rVV10, with Löwdin's projections of the states", "program": "our DFT code", "known_error": "In our tests on 61 crystals, our DFT code and VASP agreed within 0.05 eV on a centre and 1 point on a share nine times in ten, but another choice of orbitals often changes a share by 10 to 60% of itself, and typically moves a centre by 0.1 eV, or by 0.3 for an early metal's d and 0.7 for a metal's p."}, "notes": ["Our DFT code projects the states on free atoms' orbitals, made orthogonal by Löwdin's method, and our own script averages over energy, so counts and shares are approximate.", "A shell's centre is the mean energy of the middle 80% of its filled states, over all its element's atoms, and its marks are the means around their 10% and 90% points. Its count includes its share of the bonds, so a formally empty shell has one too.", "Energies are from the valence-band top, and states are counted down to −12 eV, or −17 for Eu 5d, P 3p and S 3p. A shell may have gaps between its marks, so its centre is a mean and needn't be a level. Weight in a distant band can pull a mark far out, and the centre too.", "The shares of the highest filled and the lowest empty state are means over any states that are degenerate with them. Those within 0.3 eV can differ, since a flatter band nearby can outweigh that state.", "The d shell of Eu is wide enough to take in part of the neighbours' states, so its weight in the filled states can be too high.", "These states are calculated without spin–orbit coupling, which would split Eu 4f, and could mix or swap the make-up of the band edges.", "The remaining notes are on the crystal's structure and ground state.", "Nearly all the compounds of Fr from which the hull is built are copies of like elements' compounds, so a missing competing phase is likelier than usual.", "r²SCAN can make the volume of a compound of divalent Eu 5% too small.", "r²SCAN puts europium's filled 4f states too high, so the real gap may be much wider than r²SCAN's.", "The ground state's two gaps alone don't show whether spin–orbit coupling has inverted the bands.", "With spin–orbit coupling a gap in r²SCAN+rVV10 is usually too narrow, unless the bands are inverted, so it needn't be nearer the real one than the gap without.", "r²SCAN+rVV10 can choose the wrong magnetic order, or give one to a crystal that really has none."], "caution": "Some of these results are doubtful; see the notes after them.", "values": {"filled_shells": {"Eu 5d": {"electrons_per_atom": 1.3, "centre_eV": null, "lower_mark_eV": null, "upper_mark_eV": -2.9}, "Eu 4f": {"electrons_per_atom": 6.9, "centre_eV": -0.11, "lower_mark_eV": -0.2, "upper_mark_eV": 0.0}, "P 3p": {"electrons_per_atom": 2.8, "centre_eV": null, "lower_mark_eV": null, "upper_mark_eV": -6.7}, "S 3p": {"electrons_per_atom": 4.6, "centre_eV": -4.3, "lower_mark_eV": -7.5, "upper_mark_eV": -2.9}}, "shares_within_0.3_eV_of_the_valence_band_top_percent": {"Eu 4f": 98, "S 3p": 1, "Eu 5d": 1, "the rest": 1}, "shares_within_0.3_eV_of_the_conduction_band_bottom_percent": {"S 3p": 37, "Eu 5d": 11, "Eu 4f": 5, "P 3p": 1, "the rest": 46}, "shares_of_the_highest_filled_state_percent": {"Eu 4f": 96, "S 3p": 4}, "shares_of_the_lowest_empty_state_percent": {"S 3p": 36, "Eu 5d": 11, "Eu 4f": 8, "the rest": 45}, "other_spins_edge_below_the_valence_band_top_eV": 2.36, "other_spins_edge_above_the_conduction_band_bottom_eV": 0.0, "top_and_bottom_have_opposite_spins": false}, "structure": {"cell": {"a": 6.239, "b": 6.776, "c": 9.799, "beta": 111.51}, "sites": [["Fr", "2e", 0.1792, 0.25, 0.4159], ["Eu", "2e", 0.2854, 0.25, 0.969], ["P", "2e", 0.6721, 0.25, 0.8127], ["S", "2e", 0.8574, 0.25, 0.0348], ["S", "2e", 0.8788, 0.25, 0.6944], ["S", "4f", 0.4657, 0.0045, 0.7709]], "relaxed_in": "r²SCAN+rVV10", "starting_structure": "a guess, made by putting other elements into another crystal's structure, with its cell estimated from like compounds, by learned potentials and a fit to DFT's volumes"}, "ground_state": {"method": "r²SCAN+rVV10", "program": "our DFT code", "energy_above_hull_meV_per_atom": 0, "magnetic_order": "ferromagnetic", "kind_of_order_is_decided_in_this_method": false}, "notes_on_the_results": {"notes": ["Part of Eu 5d lies far down, among the s bands, which pull its lower mark down to −14.7 eV, and can pull its centre too, which comes out at −5.72 eV, so neither is given as a value.", "Part of P 3p lies far down, among the s bands, which pull its lower mark down to −14.8 eV, and can pull its centre too, which comes out at −9.72 eV, so neither is given as a value.", "The rest of the states lies in shells that aren't named, such as most elements' outer s, or in no orbital, as between the atoms. At the conduction-band bottom it is so large that the named shells are a poor description. Most metals' empty p shells aren't projected on, so their neighbours' counts and shares take in part of that weight.", "The remaining notes are on the crystal's structure and ground state.", "The magnetic order is undecided, since the lowest states are too close to rank with confidence."]}, "run_times": {"this_property": ["Our DFT code, r²SCAN+rVV10 single point with density of states (14 atoms, 100 k-points, 480-point k-mesh for the density of states, spin-polarised): 2.0 min on 16 vCPUs (Intel Xeon)."]}}